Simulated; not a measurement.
{"formula": "Lu5Y11O24", "space_group": "P1", "property": "infrared spectrum", "method": {"name": "r²SCAN, from the harmonic vibrations at Γ and the Born charges", "program": "dft", "known_error": "In our tests of r²SCAN on 200 measured infrared and Raman lines of 41 crystals, half of the frequencies were within 1.6% and nine in ten within 7%, soft ones worst, but no intensity was compared with a measurement."}, "notes": ["By symmetry, the optical modes are 117A, seen in both Raman and infrared spectra.", "Only a few kinds of bond are examined in naming a mode's motion, so it may also stretch others.", "The lines are at their harmonic, transverse frequencies. Stability away from Γ wasn't calculated. Intensities are areas, averaged over directions and for a mole of the formula as it's written. A relative one has the largest as 100. Only the main shares of the kinetic energy are given.", "The remaining notes are on the crystal's structure and ground state.", "The gap in r²SCAN is typically 20 to 30% too narrow, by our tests."], "caution": "Some of these results are doubtful; see the notes after them.", "values": {"infrared_active_lines": 117, "strongest_line_cm-1": 285, "its_intensity_km_per_mol": 3934, "total_intensity_km_per_mol": 32313, "highest_polar_longitudinal_frequency_cm-1": 623, "lines": [{"frequency_cm-1": 102, "symmetry": "A", "relative_intensity": 0, "raman_active": true, "kinetic_energy": "Lu 49%, Y 45%"}, {"frequency_cm-1": 102, "symmetry": "A", "relative_intensity": 0, "raman_active": true, "kinetic_energy": "Lu 65%, Y 29%"}, {"frequency_cm-1": 104, "symmetry": "A", "relative_intensity": 0, "raman_active": true, "kinetic_energy": "Lu 80%, Y 15%"}, {"frequency_cm-1": 105, "symmetry": "A", "relative_intensity": 0, "raman_active": true, "kinetic_energy": "Lu 74%, Y 20%"}, {"frequency_cm-1": 107, "symmetry": "A", "relative_intensity": 0, "raman_active": true, "kinetic_energy": "Lu 67%, Y 27%"}, {"frequency_cm-1": 109, "symmetry": "A", "relative_intensity": 0, "raman_active": true, "kinetic_energy": "Lu 60%, Y 34%"}, {"frequency_cm-1": 110, "symmetry": "A", "relative_intensity": 0, "raman_active": true, "kinetic_energy": "Lu 57%, Y 37%"}, {"frequency_cm-1": 113, "symmetry": "A", "relative_intensity": 0, "raman_active": true, "kinetic_energy": "Y 51%, Lu 42%"}, {"frequency_cm-1": 114, "symmetry": "A", "relative_intensity": 0, "raman_active": true, "kinetic_energy": "Lu 59%, Y 36%"}, {"frequency_cm-1": 117, "symmetry": "A", "relative_intensity": 0, "raman_active": true, "kinetic_energy": "Y 54%, Lu 39%"}, {"frequency_cm-1": 117, "symmetry": "A", "relative_intensity": 0, "raman_active": true, "kinetic_energy": "Y 50%, Lu 44%"}, {"frequency_cm-1": 126, "symmetry": "A", "relative_intensity": 0, "raman_active": true, "kinetic_energy": "Y 68%, Lu 24%"}, {"frequency_cm-1": 133, "symmetry": "A", "relative_intensity": 0, "raman_active": true, "kinetic_energy": "Lu 56%, Y 39%"}, {"frequency_cm-1": 135, "symmetry": "A", "relative_intensity": 0, "raman_active": true, "kinetic_energy": "Lu 58%, Y 38%"}, {"frequency_cm-1": 142, "symmetry": "A", "relative_intensity": 0, "raman_active": true, "kinetic_energy": "Lu 66%, Y 30%"}, {"frequency_cm-1": 143, "symmetry": "A", "relative_intensity": 0, "raman_active": true, "kinetic_energy": "Lu 59%, Y 37%"}, {"frequency_cm-1": 147, "symmetry": "A", "relative_intensity": 0, "raman_active": true, "kinetic_energy": "Y 51%, Lu 45%"}, {"frequency_cm-1": 148, "symmetry": "A", "relative_intensity": 0, "raman_active": true, "kinetic_energy": "Y 68%, Lu 28%"}, {"frequency_cm-1": 151, "symmetry": "A", "relative_intensity": 0, "raman_active": true, "kinetic_energy": "Y 67%, Lu 27%"}, {"frequency_cm-1": 152, "symmetry": "A", "relative_intensity": 0, "raman_active": true, "kinetic_energy": "Y 71%, Lu 23%"}, {"frequency_cm-1": 154, "symmetry": "A", "relative_intensity": 0, "raman_active": true, "kinetic_energy": "Y 72%, Lu 22%"}, {"frequency_cm-1": 160, "symmetry": "A", "relative_intensity": 0, "raman_active": true, "kinetic_energy": "Y 75%, Lu 19%"}, {"frequency_cm-1": 165, "symmetry": "A", "relative_intensity": 0, "raman_active": true, "kinetic_energy": "Y 84%"}, {"frequency_cm-1": 168, "symmetry": "A", "relative_intensity": 0, "raman_active": true, "kinetic_energy": "Y 67%, Lu 25%"}, {"frequency_cm-1": 170, "symmetry": "A", "relative_intensity": 0, "raman_active": true, "kinetic_energy": "Y 75%, Lu 17%"}, {"frequency_cm-1": 175, "symmetry": "A", "relative_intensity": 0, "raman_active": true, "kinetic_energy": "Y 78%, Lu 15%"}, {"frequency_cm-1": 178, "symmetry": "A", "relative_intensity": 0, "raman_active": true, "kinetic_energy": "Y 85%"}, {"frequency_cm-1": 184, "symmetry": "A", "relative_intensity": 0, "raman_active": true, "kinetic_energy": "Y 84%"}, {"frequency_cm-1": 185, "symmetry": "A", "relative_intensity": 0, "raman_active": true, "kinetic_energy": "Y 84%"}, {"frequency_cm-1": 188, "symmetry": "A", "relative_intensity": 0, "raman_active": true, "kinetic_energy": "Y 88%"}, {"frequency_cm-1": 202, "symmetry": "A", "relative_intensity": 0, "raman_active": true, "kinetic_energy": "Y 65%, Lu 27%"}, {"frequency_cm-1": 203, "symmetry": "A", "relative_intensity": 0, "raman_active": true, "kinetic_energy": "Y 65%, Lu 27%"}, {"frequency_cm-1": 212, "symmetry": "A", "relative_intensity": 0, "raman_active": true, "kinetic_energy": "Y 71%, Lu 20%"}, {"frequency_cm-1": 214, "symmetry": "A", "relative_intensity": 0, "raman_active": true, "kinetic_energy": "Y 69%, Lu 21%"}, {"frequency_cm-1": 219, "symmetry": "A", "relative_intensity": 0, "raman_active": true, "kinetic_energy": "Y 80%"}, {"frequency_cm-1": 226, "symmetry": "A", "relative_intensity": 0, "raman_active": true, "kinetic_energy": "Y 79%"}, {"frequency_cm-1": 228, "symmetry": "A", "relative_intensity": 0, "raman_active": true, "kinetic_energy": "Y 80%"}, {"frequency_cm-1": 231, "symmetry": "A", "relative_intensity": 0, "raman_active": true, "kinetic_energy": "Y 83%"}, {"frequency_cm-1": 233, "symmetry": "A", "relative_intensity": 5, "raman_active": true, "kinetic_energy": "Y 80%, O 18%"}, {"frequency_cm-1": 235, "symmetry": "A", "relative_intensity": 0, "raman_active": true, "kinetic_energy": "Y 84%"}, {"frequency_cm-1": 238, "symmetry": "A", "relative_intensity": 1, "raman_active": true, "kinetic_energy": "Y 85%"}, {"frequency_cm-1": 240, "symmetry": "A", "relative_intensity": 2, "raman_active": true, "kinetic_energy": "Y 85%"}, {"frequency_cm-1": 273, "symmetry": "A", "relative_intensity": 34, "raman_active": true, "kinetic_energy": "Y 54%, O 34%"}, {"frequency_cm-1": 280, "symmetry": "A", "relative_intensity": 4, "raman_active": true, "kinetic_energy": "Y 79%"}, {"frequency_cm-1": 281, "symmetry": "A", "relative_intensity": 15, "raman_active": true, "kinetic_energy": "Y 71%, O 22%"}, {"frequency_cm-1": 285, "symmetry": "A", "relative_intensity": 100, "raman_active": true, "kinetic_energy": "O 83%"}, {"frequency_cm-1": 290, "symmetry": "A", "relative_intensity": 68, "raman_active": true, "kinetic_energy": "O 52%, Y 45%"}, {"frequency_cm-1": 295, "symmetry": "A", "relative_intensity": 87, "raman_active": true, "kinetic_energy": "O 68%, Y 31%", "motion": "stretches Y–O"}, {"frequency_cm-1": 308, "symmetry": "A", "relative_intensity": 2, "raman_active": true, "kinetic_energy": "O 91%"}, {"frequency_cm-1": 311, "symmetry": "A", "relative_intensity": 0, "raman_active": true, "kinetic_energy": "O 94%"}, {"frequency_cm-1": 312, "symmetry": "A", "relative_intensity": 4, "raman_active": true, "kinetic_energy": "O 93%", "motion": "stretches Y–O"}, {"frequency_cm-1": 315, "symmetry": "A", "relative_intensity": 1, "raman_active": true, "kinetic_energy": "O 92%", "motion": "stretches Y–O"}, {"frequency_cm-1": 315, "symmetry": "A", "relative_intensity": 2, "raman_active": true, "kinetic_energy": "O 92%", "motion": "stretches Y–O"}, {"frequency_cm-1": 317, "symmetry": "A", "relative_intensity": 7, "raman_active": true, "kinetic_energy": "O 88%", "motion": "stretches Y–O"}, {"frequency_cm-1": 319, "symmetry": "A", "relative_intensity": 7, "raman_active": true, "kinetic_energy": "O 87%", "motion": "stretches Y–O"}, {"frequency_cm-1": 320, "symmetry": "A", "relative_intensity": 6, "raman_active": true, "kinetic_energy": "O 88%", "motion": "stretches Y–O"}, {"frequency_cm-1": 322, "symmetry": "A", "relative_intensity": 15, "raman_active": true, "kinetic_energy": "O 91%", "motion": "stretches Y–O"}, {"frequency_cm-1": 325, "symmetry": "A", "relative_intensity": 23, "raman_active": true, "kinetic_energy": "O 93%", "motion": "stretches Y–O"}, {"frequency_cm-1": 326, "symmetry": "A", "relative_intensity": 5, "raman_active": true, "kinetic_energy": "O 94%", "motion": "stretches Y–O"}, {"frequency_cm-1": 326, "symmetry": "A", "relative_intensity": 2, "raman_active": true, "kinetic_energy": "O 94%", "motion": "stretches Y–O"}, {"frequency_cm-1": 331, "symmetry": "A", "relative_intensity": 37, "raman_active": true, "kinetic_energy": "O 91%", "motion": "stretches Y–O"}, {"frequency_cm-1": 332, "symmetry": "A", "relative_intensity": 8, "raman_active": true, "kinetic_energy": "O 96%", "motion": "stretches Y–O"}, {"frequency_cm-1": 333, "symmetry": "A", "relative_intensity": 37, "raman_active": true, "kinetic_energy": "O 91%", "motion": "stretches Y–O"}, {"frequency_cm-1": 349, "symmetry": "A", "relative_intensity": 2, "raman_active": true, "kinetic_energy": "O 96%", "motion": "stretches Y–O"}, {"frequency_cm-1": 350, "symmetry": "A", "relative_intensity": 0, "raman_active": true, "kinetic_energy": "O 96%", "motion": "stretches Y–O"}, {"frequency_cm-1": 350, "symmetry": "A", "relative_intensity": 0, "raman_active": true, "kinetic_energy": "O 97%", "motion": "stretches Y–O and Lu–O"}, {"frequency_cm-1": 352, "symmetry": "A", "relative_intensity": 1, "raman_active": true, "kinetic_energy": "O 97%", "motion": "stretches Y–O"}, {"frequency_cm-1": 352, "symmetry": "A", "relative_intensity": 1, "raman_active": true, "kinetic_energy": "O 97%", "motion": "stretches Y–O"}, {"frequency_cm-1": 354, "symmetry": "A", "relative_intensity": 3, "raman_active": true, "kinetic_energy": "O 96%", "motion": "stretches Y–O"}, {"frequency_cm-1": 356, "symmetry": "A", "relative_intensity": 2, "raman_active": true, "kinetic_energy": "O 96%"}, {"frequency_cm-1": 360, "symmetry": "A", "relative_intensity": 1, "raman_active": true, "kinetic_energy": "O 96%", "motion": "stretches Y–O"}, {"frequency_cm-1": 362, "symmetry": "A", "relative_intensity": 7, "raman_active": true, "kinetic_energy": "O 94%"}, {"frequency_cm-1": 365, "symmetry": "A", "relative_intensity": 84, "raman_active": true, "kinetic_energy": "O 90%", "motion": "stretches Y–O"}, {"frequency_cm-1": 367, "symmetry": "A", "relative_intensity": 88, "raman_active": true, "kinetic_energy": "O 90%", "motion": "stretches Y–O"}, {"frequency_cm-1": 370, "symmetry": "A", "relative_intensity": 95, "raman_active": true, "kinetic_energy": "O 89%", "motion": "stretches Y–O"}, {"frequency_cm-1": 376, "symmetry": "A", "relative_intensity": 3, "raman_active": true, "kinetic_energy": "O 94%", "motion": "stretches Y–O"}, {"frequency_cm-1": 381, "symmetry": "A", "relative_intensity": 1, "raman_active": true, "kinetic_energy": "O 95%", "motion": "stretches Y–O"}, {"frequency_cm-1": 383, "symmetry": "A", "relative_intensity": 2, "raman_active": true, "kinetic_energy": "O 95%", "motion": "stretches Y–O"}, {"frequency_cm-1": 385, "symmetry": "A", "relative_intensity": 0, "raman_active": true, "kinetic_energy": "O 93%", "motion": "stretches Y–O"}, {"frequency_cm-1": 387, "symmetry": "A", "relative_intensity": 0, "raman_active": true, "kinetic_energy": "O 94%", "motion": "stretches Y–O"}, {"frequency_cm-1": 394, "symmetry": "A", "relative_intensity": 2, "raman_active": true, "kinetic_energy": "O 92%", "motion": "stretches Y–O"}, {"frequency_cm-1": 400, "symmetry": "A", "relative_intensity": 1, "raman_active": true, "kinetic_energy": "O 93%", "motion": "stretches Y–O"}, {"frequency_cm-1": 400, "symmetry": "A", "relative_intensity": 0, "raman_active": true, "kinetic_energy": "O 95%", "motion": "stretches Y–O"}, {"frequency_cm-1": 402, "symmetry": "A", "relative_intensity": 0, "raman_active": true, "kinetic_energy": "O 96%", "motion": "stretches Y–O"}, {"frequency_cm-1": 403, "symmetry": "A", "relative_intensity": 0, "raman_active": true, "kinetic_energy": "O 95%", "motion": "stretches Y–O"}, {"frequency_cm-1": 412, "symmetry": "A", "relative_intensity": 3, "raman_active": true, "kinetic_energy": "O 98%"}, {"frequency_cm-1": 414, "symmetry": "A", "relative_intensity": 3, "raman_active": true, "kinetic_energy": "O 98%", "motion": "stretches Y–O"}, {"frequency_cm-1": 416, "symmetry": "A", "relative_intensity": 2, "raman_active": true, "kinetic_energy": "O 99%"}, {"frequency_cm-1": 429, "symmetry": "A", "relative_intensity": 0, "raman_active": true, "kinetic_energy": "O 97%", "motion": "stretches Y–O and Lu–O"}, {"frequency_cm-1": 437, "symmetry": "A", "relative_intensity": 0, "raman_active": true, "kinetic_energy": "O 97%", "motion": "stretches Y–O"}, {"frequency_cm-1": 439, "symmetry": "A", "relative_intensity": 0, "raman_active": true, "kinetic_energy": "O 96%", "motion": "stretches Y–O and Lu–O"}, {"frequency_cm-1": 440, "symmetry": "A", "relative_intensity": 0, "raman_active": true, "kinetic_energy": "O 96%", "motion": "stretches Y–O"}, {"frequency_cm-1": 445, "symmetry": "A", "relative_intensity": 0, "raman_active": true, "kinetic_energy": "O 95%", "motion": "stretches Y–O"}, {"frequency_cm-1": 460, "symmetry": "A", "relative_intensity": 3, "raman_active": true, "kinetic_energy": "O 98%", "motion": "stretches Y–O"}, {"frequency_cm-1": 461, "symmetry": "A", "relative_intensity": 1, "raman_active": true, "kinetic_energy": "O 98%", "motion": "stretches Y–O and Lu–O"}, {"frequency_cm-1": 465, "symmetry": "A", "relative_intensity": 3, "raman_active": true, "kinetic_energy": "O 98%", "motion": "stretches Y–O"}, {"frequency_cm-1": 470, "symmetry": "A", "relative_intensity": 0, "raman_active": true, "kinetic_energy": "O 99%", "motion": "stretches Y–O and Lu–O"}, {"frequency_cm-1": 473, "symmetry": "A", "relative_intensity": 0, "raman_active": true, "kinetic_energy": "O 99%", "motion": "stretches Y–O and Lu–O"}, {"frequency_cm-1": 473, "symmetry": "A", "relative_intensity": 0, "raman_active": true, "kinetic_energy": "O 99%", "motion": "stretches Y–O"}, {"frequency_cm-1": 488, "symmetry": "A", "relative_intensity": 0, "raman_active": true, "kinetic_energy": "O 99%", "motion": "stretches Y–O"}, {"frequency_cm-1": 491, "symmetry": "A", "relative_intensity": 0, "raman_active": true, "kinetic_energy": "O 99%", "motion": "stretches Y–O and Lu–O"}, {"frequency_cm-1": 493, "symmetry": "A", "relative_intensity": 0, "raman_active": true, "kinetic_energy": "O 99%", "motion": "stretches Y–O"}, {"frequency_cm-1": 516, "symmetry": "A", "relative_intensity": 0, "raman_active": true, "kinetic_energy": "O 96%", "motion": "stretches Y–O"}, {"frequency_cm-1": 530, "symmetry": "A", "relative_intensity": 0, "raman_active": true, "kinetic_energy": "O 96%", "motion": "stretches Y–O"}, {"frequency_cm-1": 533, "symmetry": "A", "relative_intensity": 0, "raman_active": true, "kinetic_energy": "O 96%", "motion": "stretches Y–O"}, {"frequency_cm-1": 537, "symmetry": "A", "relative_intensity": 0, "raman_active": true, "kinetic_energy": "O 96%", "motion": "stretches Y–O"}, {"frequency_cm-1": 560, "symmetry": "A", "relative_intensity": 10, "raman_active": true, "kinetic_energy": "O 95%", "motion": "stretches Y–O"}, {"frequency_cm-1": 563, "symmetry": "A", "relative_intensity": 9, "raman_active": true, "kinetic_energy": "O 95%", "motion": "stretches Y–O and Lu–O"}, {"frequency_cm-1": 564, "symmetry": "A", "relative_intensity": 11, "raman_active": true, "kinetic_energy": "O 94%", "motion": "stretches Y–O"}, {"frequency_cm-1": 569, "symmetry": "A", "relative_intensity": 0, "raman_active": true, "kinetic_energy": "O 100%", "motion": "stretches Y–O"}, {"frequency_cm-1": 576, "symmetry": "A", "relative_intensity": 0, "raman_active": true, "kinetic_energy": "O 100%", "motion": "stretches Lu–O and Y–O"}, {"frequency_cm-1": 579, "symmetry": "A", "relative_intensity": 0, "raman_active": true, "kinetic_energy": "O 100%", "motion": "stretches Y–O"}, {"frequency_cm-1": 591, "symmetry": "A", "relative_intensity": 0, "raman_active": true, "kinetic_energy": "O 96%", "motion": "stretches Lu–O and Y–O"}, {"frequency_cm-1": 592, "symmetry": "A", "relative_intensity": 0, "raman_active": true, "kinetic_energy": "O 96%", "motion": "stretches Y–O"}, {"frequency_cm-1": 596, "symmetry": "A", "relative_intensity": 0, "raman_active": true, "kinetic_energy": "O 97%", "motion": "stretches Y–O"}, {"frequency_cm-1": 597, "symmetry": "A", "relative_intensity": 0, "raman_active": true, "kinetic_energy": "O 97%", "motion": "stretches Y–O"}, {"frequency_cm-1": 601, "symmetry": "A", "relative_intensity": 0, "raman_active": true, "kinetic_energy": "O 96%", "motion": "stretches Y–O"}]}, "structure": {"cell": {"a": 9.115, "b": 9.115, "c": 9.115, "alpha": 109.45, "beta": 109.45, "gamma": 109.4}, "sites": [["Lu", "1a", 0, 0, 0], ["Lu", "1a", 0.0328, 0.2825, 0.8169], ["Lu", "1a", 0.2815, 0.8155, 0.0325], ["Lu", "1a", 0.4669, 0.7828, 0.7516], ["Lu", "1a", 0.5298, 0.2812, 0.3147], ["Y", "1a", 0.2167, 0.2501, 0.5328], ["Y", "1a", 0.2493, 0.5306, 0.283], ["Y", "1a", 0.2503, 0.0333, 0.7861], ["Y", "1a", 0.4978, 0.5647, 0.0641], ["Y", "1a", 0.4998, 0.0636, 0.5643], ["Y", "1a", 0.717, 0.7511, 0.5342], ["Y", "1a", 0.7473, 0.0324, 0.2807], ["Y", "1a", 0.7506, 0.5329, 0.7824], ["Y", "1a", 0.782, 0.3127, 0.0326], ["Y", "1a", 0.9677, 0.7827, 0.2491], ["Y", "1a", 0.9994, 0.5007, 0.5035], ["O", "1a", 0.0117, 0.2587, 0.0535], ["O", "1a", 0.0208, 0.5737, 0.2941], ["O", "1a", 0.0229, 0.763, 0.0204], ["O", "1a", 0.2082, 0.7625, 0.7557], ["O", "1a", 0.2177, 0.9899, 0.513], ["O", "1a", 0.2339, 0.5641, 0.0402], ["O", "1a", 0.2641, 0.5053, 0.5282], ["O", "1a", 0.2806, 0.0761, 0.058], ["O", "1a", 0.2895, 0.3028, 0.8152], ["O", "1a", 0.477, 0.486, 0.2706], ["O", "1a", 0.4789, 0.3035, 0.5402], ["O", "1a", 0.4873, 0.8014, 0.512], ["O", "1a", 0.5052, 0.0184, 0.3097], ["O", "1a", 0.5179, 0.7932, 0.0088], ["O", "1a", 0.5205, 0.0599, 0.8253], ["O", "1a", 0.7062, 0.52, 0.0094], ["O", "1a", 0.7186, 0.7767, 0.7992], ["O", "1a", 0.7342, 0.262, 0.2416], ["O", "1a", 0.7602, 0.8047, 0.3249], ["O", "1a", 0.7842, 0.2921, 0.7715], ["O", "1a", 0.7892, 0.5424, 0.5531], ["O", "1a", 0.9763, 0.27, 0.5562], ["O", "1a", 0.9788, 0.0036, 0.7436], ["O", "1a", 0.9885, 0.0451, 0.2478]], "relaxed_in": "r²SCAN", "starting_structure": "a guess, made by putting other elements into another crystal's structure, and relaxing or resizing it with learned potentials"}, "ground_state": {"method": "r²SCAN", "program": "dft", "energy_above_hull_meV_per_atom": 2, "magnetic_order": "none"}, "notes_on_the_results": {"notes": ["The second strongest line, at 370 cm⁻¹, is 95% as strong as the strongest, so a small error could make them change places.", "The Born charges, as means over directions and each element's atoms, are 3.52 for Lu, 3.70 for Y and −2.43 for O. A line's dipole needn't follow from the mean Born charges, since their principal values run from 2.88 to 4.28 for Y."]}, "run_times": {"this_property": ["r²SCAN DFPT Γ-point phonons, permittivity and Born charges with their ground state (40 atoms, 3×3×3 k-mesh, further k-points of its own for the field's response): 12 min on 16 vCPUs (Intel Xeon)."]}}